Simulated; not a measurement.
{"series": "Ru clusters on Si(100)-(2×1), with one OH and one H on each dimer, and every OH on the same side of the row", "what_changes": "the number of atoms", "about": "These values are gathered from the members' own records, and the series may have further members that aren't given here. A pair of members is compared in the methods that have both. The methods disagree on it if two put it in opposite orders, each by more than any stated margin, and it's otherwise too close to tell if one is within that margin. Signs are counted likewise. A percentage is null where the mean size is within the margin. Agreement between methods doesn't show that they're right.", "quantities": [{"quantity": "energy per atom over the bulk metal, in eV", "methods_and_checks": ["Slab DFT in our DFT code, on the lowest flat and heaped clusters that a search with learned potentials and DFT found. Each semilocal method relaxed those, and any hybrid's or VASP's values are single points. A positive binding is a gain. One that breaks or much stretches a bond of the slab counts as reacted, and is used only where no other was found, or where most clusters react. A cluster is heaped if an atom sits on top of others, or stands over 1.2 Å above one and clearly further from the slab, so an upright one counts. Any other is called flat, and can be tilted, puckered or even three-dimensional. Either may be a saddle. This method missed our own marks against measurements. In r²SCAN+rVV10, dimers' binding on metals had a median error of 47% (0.09 eV; always guessing the measured median gives 34%), too strong in 6 of 14, with the right sign in 10 of 11 changes over 0.1 eV. Lone atoms' binding, nearly all on metals, had a median error of 26% (0.53 eV; always guessing the measured median gives 15%), too strong in 21 of 26, with the right sign in 48 of 62 changes over 0.1 eV. Whether the flat cluster of six is the lower gave the observed wetting in 50 of 59 pairs, and wrongly said 'wets' in 9 and 'does not wet' in 0, while guessing that metals alone are wetted gets 50. No nitride, silica or passivated face was among these. The search can miss a form's lowest cluster, and the slab, its mesh or a sheet's cell can be too small. A search of twice the effort from another seed, on 25 random pairs whose surface mostly stays intact, ended over 0.1 eV lower for 8 of 129 structures and as much higher for 1 (by at most 1.2 eV, or 11% of that one's binding against free atoms). It found 6 forms that the first hadn't, and missed 3. With a denser mesh (and a metal one layer thicker) or a wider sheet, the binding per atom of 12 clusters of four against free atoms moved by at most 0.09 eV (2%). Heaped less flat moved by at most 0.11 eV (10% of its mean size), but for one case whose new search missed the lowest heap, by 2.0 eV."], "members": [{"member": "2 atoms", "note": "The cluster that the energies use lies wholly beneath the slab's top layer, so they say nothing of how the metal binds to this surface or wets it. The surface reacts, and a lower structure may well have been missed.", "r²SCAN+rVV10": 0.53, "PBEsol": 0.37, "rev-vdW-DF2": 0.61}, {"member": "3 atoms", "note": "The cluster that the energies use lies wholly beneath the slab's top layer, so they say nothing of how the metal binds to this surface or wets it. The surface reacts, and a lower structure may well have been missed.", "r²SCAN+rVV10": 0.57, "PBEsol": 0.42, "rev-vdW-DF2": 0.64}], "agreement": {"margin": 0.04, "all methods": {"on_each_member's_sign": {"agree": 2, "disagree": 0}, "on_each_pair's_order": {"agree": 0, "disagree": 0, "too_close_to_tell": 1}}, "PBEsol against r²SCAN+rVV10": {"on_each_member's_sign": {"agree": 2, "disagree": 0}, "on_each_pair's_order": {"agree": 0, "disagree": 0, "too_close_to_tell": 1}, "mean_difference": -0.155, "mean_absolute_difference_as_percent_of_the_mean_size": 28.2, "mean_absolute_difference_in_changes_between_members_as_percent_of_their_mean_size": null}, "rev-vdW-DF2 against r²SCAN+rVV10": {"on_each_member's_sign": {"agree": 2, "disagree": 0}, "on_each_pair's_order": {"agree": 0, "disagree": 0, "too_close_to_tell": 1}, "mean_difference": 0.075, "mean_absolute_difference_as_percent_of_the_mean_size": 13.6, "mean_absolute_difference_in_changes_between_members_as_percent_of_their_mean_size": null}}}]}